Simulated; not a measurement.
{"series": "Thermal ALD from NiCp2 and SiH4", "what_changes": "the film or its face", "about": "These values are gathered from the members' own records, and the series may have further members that aren't given here. A pair of members is compared in the methods that have both. The methods disagree on it if two put it in opposite orders, each by more than any stated margin, and it's otherwise too close to tell if one is within that margin. Signs are counted likewise. A percentage is null where the mean size is within the margin. Agreement between methods doesn't show that they're right.", "quantities": [{"quantity": "the lowest temperature at which the precursor by itself goes on depositing its metal, or a carbide, nitride, oxide or phosphide of it, in K", "methods_and_checks": ["Our own mean-field simulations of thermal ALD on one face of the film, every 25 °C from 50 to 650 °C, with rate constants from plane-wave DFT: rev-vdW-DF2's structures and vibrations, and each functional's single points. Doses are 10 Pa of the precursor for 2 s and 100 Pa of each co-reactant for 10 s. optB88-vdW is close kin to rev-vdW-DF2, and RPBE has no dispersion, which can give a molecule a false barrier to landing. The model has only the film's own surface and buries free carbon only where a quantity says so, so it can miss the decomposition that ends a real window. It assumes that by-products never return, so that an uphill cycle can run, that a dose of Si or B limits itself, and that just one layer of a compound film can react in a cycle, and mixes freely. It also assumes that H and a co-reactant's own species don't crowd the precursor's, though in DFT's layers they do. Many windows rest on that, so a note gives rev-vdW-DF2's value with shared crowding where it differs. Each cycle has its own list of steps, whose choice can change a carbon-bearing precursor's growth hundreds of times, and decide whether there is any. A full layer can jam, since a step's products need their whole size in it, which can give a false lack of growth. Growth can be very sensitive to those sizes: making one residue 7% smaller cut one cycle's a hundredfold, and giving fragments that differ only in H their own sizes, in place of one, moved some onsets by over 200 K, in several functionals alike. Growth counts as the film's where it's near its composition, the precursor doesn't go on depositing with its residues, and no one foreign solid stays favoured, with over one atom a nm² of its foreign elements on the face, through all the doses (in unlimited growth, the precursor's) of the last cycle, or of most of the last ones where they swing. One usually is after some dose, so a real film may be impure. Growth doesn't count as self-limited where a longer dose of the precursor, or of a co-reactant with Al or Zn, was found to raise the deposit steeply, to several layers. All four functionals put every checked deposition from a halide, a carbonyl or RuO4 too far uphill, by about half of its enthalpy's mean size, so a lack of growth, or etching, may be false even where they agree. This model missed our pass mark against published processes (70% of each outcome right, and temperatures within 50 K, better than guessing their median and 75% in order). So did an earlier version, whose cases guided its changes. It ran at its own doses, on flat faces, and is fitted to no case, but wasn't built blind to any. Growth counted, self-limited or not, at any temperature that the paper tried, unless one foreign solid stayed favoured. The figures are rev-vdW-DF2's. Its new cases are too few for a pass. Of 6 processes that grew the metal, it grew it in 3, but all of those are just old cases with one more dose. In 6 that grew an oxide or a nitride, it grew no metal, but nothing else either. For 7 precursors, its temperatures of decomposition were a mean 219 K from the published ones (42% of the absolute temperature; +162 K with its sign), or 120 K (23%; +40 K) if their carbon can become graphite, against 85 K for guessing their median. Many of the published ones are only upper bounds, and one is disputed. On the old cases, which are no test of the changes, it grew the metal in 19 of the 24 that did (RPBE in 4, and rev-vdW-DF2 in 2 if every adsorbate crowds every other), and wrongly in 3 of the 11 that didn't. It was off by 78 K (16%; +58 K) in 18 lowest reported temperatures of growth, against 47 K for guessing, and by 267 K (50%; +255 K) in 8 of decomposition, or 126 K (24%; +37 K) with graphite, against 86 K. Temperatures outside 50 to 650 °C count as those ends, and without graphite 9 of the 15 precursors didn't decompose below 650 °C. Most of the processes that grew the metal burn the ligands of Ru, Rh or Ir, and none confirms the model's growth from a chloride, or of a silicide or an aluminide. The model also missed our pass mark on published processes for Co, Cu, Ni, Pt, W and four nitrides, with no silicide or aluminide among them. They were listed beforehand, but the model was then changed after runs on closely related cycles, and a few weren't calculated. In rev-vdW-DF2 it grew the metal in 13 of 15 that did (7 if every adsorbate crowds every other, and 4 in RPBE), though two of those were only a Cu precursor's own decomposition. The count stayed at 13 until more of nitrogen's steps were added, which made it 14, but that came after these results had been seen, so the gain is no test. It grew the metal in just 2 of 12 more that had been set aside as poorer tests. It grew a conducting nitride in 2 of 10 that did, and only from 450 °C. Of 28 that gave an oxide, another nitride or nothing, it wrongly grew the conductor in 11 (4 with that crowding), and nothing in 14. With O₂ or O₃ as the only co-reactant, all 12 processes of Co, Cu, Ni and W really gave oxides, but it gave the metal in 7. It was off by a mean 122 K (23% of the absolute temperature; +89 K with its sign) in 11 lowest reported temperatures of growth, most of all on the nitrides, against 79 K for guessing their median. In 11 temperatures of decomposition, many only bounds and none on Cu or Ni, it was off by 264 K (51%; +264 K), or 135 K (26%; +84 K) with graphite, against 66 K. Those figures count as 650 °C the 2 that didn't grow below that, and the 7 that didn't decompose (1 with graphite)."], "members": [{"member": "NiSi(010)", "note": "No temperature can be given in r²SCAN+rVV10 and RPBE. With shared crowding, 698 K. Any metal from the precursor by itself grows at this compound face's rates, though it would soon cover the face, so such growth may be false. The precursor's carbon has no sink in the model's main runs, so any that stays shuts the face, and limits the growth by assumption. A lack of deposition by the precursor alone, or a window's upper end, is therefore no sign that it's stable. In the other limit, if its carbon can also become graphite with no barrier, which may be too easy, the precursor alone first goes on depositing at 375 °C in rev-vdW-DF2. Only bare C atoms and chains become graphite, so any other fragments can jam the face, and delay that by over 100 K.", "rev-vdW-DF2": 723.0, "optB88-vdW": 723.0}, {"member": "NiSi(111)", "note": "No temperature can be given in rev-vdW-DF2, r²SCAN+rVV10, optB88-vdW and RPBE. With shared crowding, 898 K. The precursor's carbon has no sink in the model's main runs, so any that stays shuts the face, and limits the growth by assumption. A lack of deposition by the precursor alone, or a window's upper end, is therefore no sign that it's stable. In the other limit, if its carbon can also become graphite with no barrier, which may be too easy, the precursor alone first goes on depositing at 525 °C in rev-vdW-DF2. Only bare C atoms and chains become graphite, so any other fragments can jam the face, and delay that by over 100 K."}, {"member": "NiSi₂(111)", "note": "No temperature can be given in r²SCAN+rVV10 and RPBE. Any metal from the precursor by itself grows at this compound face's rates, though it would soon cover the face, so such growth may be false. The precursor's carbon has no sink in the model's main runs, so any that stays shuts the face, and limits the growth by assumption. A lack of deposition by the precursor alone, or a window's upper end, is therefore no sign that it's stable. In the other limit, if its carbon can also become graphite with no barrier, which may be too easy, the precursor alone first goes on depositing at 625 °C in rev-vdW-DF2. Only bare C atoms and chains become graphite, so any other fragments can jam the face, and delay that by over 100 K.", "rev-vdW-DF2": 923.0, "optB88-vdW": 898.0}, {"member": "δ-Ni₂Si(100)", "note": "No temperature can be given in rev-vdW-DF2, r²SCAN+rVV10, optB88-vdW and RPBE. With shared crowding, 798 K. The precursor's carbon has no sink in the model's main runs, so any that stays shuts the face, and limits the growth by assumption. A lack of deposition by the precursor alone, or a window's upper end, is therefore no sign that it's stable. In the other limit, if its carbon can also become graphite with no barrier, which may be too easy, the precursor alone first goes on depositing at 450 °C in rev-vdW-DF2. Only bare C atoms and chains become graphite, so any other fragments can jam the face, and delay that by over 100 K."}], "agreement": {"margin": 25.0, "optB88-vdW against rev-vdW-DF2": {"on_each_member's_sign": {"agree": 2, "disagree": 0}, "on_each_pair's_order": {"agree": 1, "disagree": 0}, "mean_difference": -12.5, "mean_absolute_difference_as_percent_of_the_mean_size": 1.5, "mean_absolute_difference_in_changes_between_members_as_percent_of_their_mean_size": 12.5}}}, {"quantity": "the lowest temperature at which one dose of the precursor by itself leaves a C atom a nm² in broken ligands, in K", "methods_and_checks": ["Our own mean-field simulations of thermal ALD on one face of the film, every 25 °C from 50 to 650 °C, with rate constants from plane-wave DFT: rev-vdW-DF2's structures and vibrations, and each functional's single points. Doses are 10 Pa of the precursor for 2 s and 100 Pa of each co-reactant for 10 s. optB88-vdW is close kin to rev-vdW-DF2, and RPBE has no dispersion, which can give a molecule a false barrier to landing. The model has only the film's own surface and buries free carbon only where a quantity says so, so it can miss the decomposition that ends a real window. It assumes that by-products never return, so that an uphill cycle can run, that a dose of Si or B limits itself, and that just one layer of a compound film can react in a cycle, and mixes freely. It also assumes that H and a co-reactant's own species don't crowd the precursor's, though in DFT's layers they do. Many windows rest on that, so a note gives rev-vdW-DF2's value with shared crowding where it differs. Each cycle has its own list of steps, whose choice can change a carbon-bearing precursor's growth hundreds of times, and decide whether there is any. A full layer can jam, since a step's products need their whole size in it, which can give a false lack of growth. Growth can be very sensitive to those sizes: making one residue 7% smaller cut one cycle's a hundredfold, and giving fragments that differ only in H their own sizes, in place of one, moved some onsets by over 200 K, in several functionals alike. Growth counts as the film's where it's near its composition, the precursor doesn't go on depositing with its residues, and no one foreign solid stays favoured, with over one atom a nm² of its foreign elements on the face, through all the doses (in unlimited growth, the precursor's) of the last cycle, or of most of the last ones where they swing. One usually is after some dose, so a real film may be impure. Growth doesn't count as self-limited where a longer dose of the precursor, or of a co-reactant with Al or Zn, was found to raise the deposit steeply, to several layers. All four functionals put every checked deposition from a halide, a carbonyl or RuO4 too far uphill, by about half of its enthalpy's mean size, so a lack of growth, or etching, may be false even where they agree. This model missed our pass mark against published processes (70% of each outcome right, and temperatures within 50 K, better than guessing their median and 75% in order). So did an earlier version, whose cases guided its changes. It ran at its own doses, on flat faces, and is fitted to no case, but wasn't built blind to any. Growth counted, self-limited or not, at any temperature that the paper tried, unless one foreign solid stayed favoured. The figures are rev-vdW-DF2's. Its new cases are too few for a pass. Of 6 processes that grew the metal, it grew it in 3, but all of those are just old cases with one more dose. In 6 that grew an oxide or a nitride, it grew no metal, but nothing else either. For 7 precursors, its temperatures of decomposition were a mean 219 K from the published ones (42% of the absolute temperature; +162 K with its sign), or 120 K (23%; +40 K) if their carbon can become graphite, against 85 K for guessing their median. Many of the published ones are only upper bounds, and one is disputed. On the old cases, which are no test of the changes, it grew the metal in 19 of the 24 that did (RPBE in 4, and rev-vdW-DF2 in 2 if every adsorbate crowds every other), and wrongly in 3 of the 11 that didn't. It was off by 78 K (16%; +58 K) in 18 lowest reported temperatures of growth, against 47 K for guessing, and by 267 K (50%; +255 K) in 8 of decomposition, or 126 K (24%; +37 K) with graphite, against 86 K. Temperatures outside 50 to 650 °C count as those ends, and without graphite 9 of the 15 precursors didn't decompose below 650 °C. Most of the processes that grew the metal burn the ligands of Ru, Rh or Ir, and none confirms the model's growth from a chloride, or of a silicide or an aluminide. The model also missed our pass mark on published processes for Co, Cu, Ni, Pt, W and four nitrides, with no silicide or aluminide among them. They were listed beforehand, but the model was then changed after runs on closely related cycles, and a few weren't calculated. In rev-vdW-DF2 it grew the metal in 13 of 15 that did (7 if every adsorbate crowds every other, and 4 in RPBE), though two of those were only a Cu precursor's own decomposition. The count stayed at 13 until more of nitrogen's steps were added, which made it 14, but that came after these results had been seen, so the gain is no test. It grew the metal in just 2 of 12 more that had been set aside as poorer tests. It grew a conducting nitride in 2 of 10 that did, and only from 450 °C. Of 28 that gave an oxide, another nitride or nothing, it wrongly grew the conductor in 11 (4 with that crowding), and nothing in 14. With O₂ or O₃ as the only co-reactant, all 12 processes of Co, Cu, Ni and W really gave oxides, but it gave the metal in 7. It was off by a mean 122 K (23% of the absolute temperature; +89 K with its sign) in 11 lowest reported temperatures of growth, most of all on the nitrides, against 79 K for guessing their median. In 11 temperatures of decomposition, many only bounds and none on Cu or Ni, it was off by 264 K (51%; +264 K), or 135 K (26%; +84 K) with graphite, against 66 K. Those figures count as 650 °C the 2 that didn't grow below that, and the 7 that didn't decompose (1 with graphite)."], "members": [{"member": "NiSi(010)", "note": "None up to 923 K in RPBE. Perhaps lower in rev-vdW-DF2, r²SCAN+rVV10 and optB88-vdW. Any metal from the precursor by itself grows at this compound face's rates, though it would soon cover the face, so such growth may be false. The precursor's carbon has no sink in the model's main runs, so any that stays shuts the face, and limits the growth by assumption. A lack of deposition by the precursor alone, or a window's upper end, is therefore no sign that it's stable. In the other limit, if its carbon can also become graphite with no barrier, which may be too easy, the precursor alone first goes on depositing at 375 °C in rev-vdW-DF2. Only bare C atoms and chains become graphite, so any other fragments can jam the face, and delay that by over 100 K.", "rev-vdW-DF2": 323.0, "r²SCAN+rVV10": 323.0, "optB88-vdW": 323.0}, {"member": "NiSi(111)", "note": "None up to 923 K in RPBE. Perhaps lower in rev-vdW-DF2, r²SCAN+rVV10 and optB88-vdW. The precursor's carbon has no sink in the model's main runs, so any that stays shuts the face, and limits the growth by assumption. A lack of deposition by the precursor alone, or a window's upper end, is therefore no sign that it's stable. In the other limit, if its carbon can also become graphite with no barrier, which may be too easy, the precursor alone first goes on depositing at 525 °C in rev-vdW-DF2. Only bare C atoms and chains become graphite, so any other fragments can jam the face, and delay that by over 100 K.", "rev-vdW-DF2": 323.0, "r²SCAN+rVV10": 323.0, "optB88-vdW": 323.0}, {"member": "NiSi₂(111)", "note": "None up to 923 K in RPBE. Perhaps lower in rev-vdW-DF2 and optB88-vdW. With shared crowding, 473 K. Any metal from the precursor by itself grows at this compound face's rates, though it would soon cover the face, so such growth may be false. The precursor's carbon has no sink in the model's main runs, so any that stays shuts the face, and limits the growth by assumption. A lack of deposition by the precursor alone, or a window's upper end, is therefore no sign that it's stable. In the other limit, if its carbon can also become graphite with no barrier, which may be too easy, the precursor alone first goes on depositing at 625 °C in rev-vdW-DF2. Only bare C atoms and chains become graphite, so any other fragments can jam the face, and delay that by over 100 K.", "rev-vdW-DF2": 323.0, "r²SCAN+rVV10": 348.0, "optB88-vdW": 323.0}, {"member": "δ-Ni₂Si(100)", "note": "None up to 923 K in RPBE. Perhaps lower in rev-vdW-DF2, r²SCAN+rVV10 and optB88-vdW. With shared crowding, 373 K. The precursor's carbon has no sink in the model's main runs, so any that stays shuts the face, and limits the growth by assumption. A lack of deposition by the precursor alone, or a window's upper end, is therefore no sign that it's stable. In the other limit, if its carbon can also become graphite with no barrier, which may be too easy, the precursor alone first goes on depositing at 450 °C in rev-vdW-DF2. Only bare C atoms and chains become graphite, so any other fragments can jam the face, and delay that by over 100 K.", "rev-vdW-DF2": 323.0, "r²SCAN+rVV10": 323.0, "optB88-vdW": 323.0}], "agreement": {"margin": 25.0, "all methods": {"on_each_member's_sign": {"agree": 4, "disagree": 0}, "on_each_pair's_order": {"agree": 0, "disagree": 0, "too_close_to_tell": 6}}, "r²SCAN+rVV10 against rev-vdW-DF2": {"on_each_member's_sign": {"agree": 4, "disagree": 0}, "on_each_pair's_order": {"agree": 0, "disagree": 0, "too_close_to_tell": 6}, "mean_difference": 6.25, "mean_absolute_difference_as_percent_of_the_mean_size": 1.9, "mean_absolute_difference_in_changes_between_members_as_percent_of_their_mean_size": null}, "optB88-vdW against rev-vdW-DF2": {"on_each_member's_sign": {"agree": 4, "disagree": 0}, "on_each_pair's_order": {"agree": 0, "disagree": 0, "too_close_to_tell": 6}, "mean_difference": 0.0, "mean_absolute_difference_as_percent_of_the_mean_size": 0.0, "mean_absolute_difference_in_changes_between_members_as_percent_of_their_mean_size": null}}}, {"quantity": "the lowest temperature at which the precursor by itself goes on depositing if its carbon can also become graphite with no barrier, in K", "methods_and_checks": ["Our own mean-field simulations of thermal ALD on one face of the film, every 25 °C from 50 to 650 °C, with rate constants from plane-wave DFT: rev-vdW-DF2's structures and vibrations, and each functional's single points. Doses are 10 Pa of the precursor for 2 s and 100 Pa of each co-reactant for 10 s. optB88-vdW is close kin to rev-vdW-DF2, and RPBE has no dispersion, which can give a molecule a false barrier to landing. The model has only the film's own surface and buries free carbon only where a quantity says so, so it can miss the decomposition that ends a real window. It assumes that by-products never return, so that an uphill cycle can run, that a dose of Si or B limits itself, and that just one layer of a compound film can react in a cycle, and mixes freely. It also assumes that H and a co-reactant's own species don't crowd the precursor's, though in DFT's layers they do. Many windows rest on that, so a note gives rev-vdW-DF2's value with shared crowding where it differs. Each cycle has its own list of steps, whose choice can change a carbon-bearing precursor's growth hundreds of times, and decide whether there is any. A full layer can jam, since a step's products need their whole size in it, which can give a false lack of growth. Growth can be very sensitive to those sizes: making one residue 7% smaller cut one cycle's a hundredfold, and giving fragments that differ only in H their own sizes, in place of one, moved some onsets by over 200 K, in several functionals alike. Growth counts as the film's where it's near its composition, the precursor doesn't go on depositing with its residues, and no one foreign solid stays favoured, with over one atom a nm² of its foreign elements on the face, through all the doses (in unlimited growth, the precursor's) of the last cycle, or of most of the last ones where they swing. One usually is after some dose, so a real film may be impure. Growth doesn't count as self-limited where a longer dose of the precursor, or of a co-reactant with Al or Zn, was found to raise the deposit steeply, to several layers. All four functionals put every checked deposition from a halide, a carbonyl or RuO4 too far uphill, by about half of its enthalpy's mean size, so a lack of growth, or etching, may be false even where they agree. This model missed our pass mark against published processes (70% of each outcome right, and temperatures within 50 K, better than guessing their median and 75% in order). So did an earlier version, whose cases guided its changes. It ran at its own doses, on flat faces, and is fitted to no case, but wasn't built blind to any. Growth counted, self-limited or not, at any temperature that the paper tried, unless one foreign solid stayed favoured. The figures are rev-vdW-DF2's. Its new cases are too few for a pass. Of 6 processes that grew the metal, it grew it in 3, but all of those are just old cases with one more dose. In 6 that grew an oxide or a nitride, it grew no metal, but nothing else either. For 7 precursors, its temperatures of decomposition were a mean 219 K from the published ones (42% of the absolute temperature; +162 K with its sign), or 120 K (23%; +40 K) if their carbon can become graphite, against 85 K for guessing their median. Many of the published ones are only upper bounds, and one is disputed. On the old cases, which are no test of the changes, it grew the metal in 19 of the 24 that did (RPBE in 4, and rev-vdW-DF2 in 2 if every adsorbate crowds every other), and wrongly in 3 of the 11 that didn't. It was off by 78 K (16%; +58 K) in 18 lowest reported temperatures of growth, against 47 K for guessing, and by 267 K (50%; +255 K) in 8 of decomposition, or 126 K (24%; +37 K) with graphite, against 86 K. Temperatures outside 50 to 650 °C count as those ends, and without graphite 9 of the 15 precursors didn't decompose below 650 °C. Most of the processes that grew the metal burn the ligands of Ru, Rh or Ir, and none confirms the model's growth from a chloride, or of a silicide or an aluminide. The model also missed our pass mark on published processes for Co, Cu, Ni, Pt, W and four nitrides, with no silicide or aluminide among them. They were listed beforehand, but the model was then changed after runs on closely related cycles, and a few weren't calculated. In rev-vdW-DF2 it grew the metal in 13 of 15 that did (7 if every adsorbate crowds every other, and 4 in RPBE), though two of those were only a Cu precursor's own decomposition. The count stayed at 13 until more of nitrogen's steps were added, which made it 14, but that came after these results had been seen, so the gain is no test. It grew the metal in just 2 of 12 more that had been set aside as poorer tests. It grew a conducting nitride in 2 of 10 that did, and only from 450 °C. Of 28 that gave an oxide, another nitride or nothing, it wrongly grew the conductor in 11 (4 with that crowding), and nothing in 14. With O₂ or O₃ as the only co-reactant, all 12 processes of Co, Cu, Ni and W really gave oxides, but it gave the metal in 7. It was off by a mean 122 K (23% of the absolute temperature; +89 K with its sign) in 11 lowest reported temperatures of growth, most of all on the nitrides, against 79 K for guessing their median. In 11 temperatures of decomposition, many only bounds and none on Cu or Ni, it was off by 264 K (51%; +264 K), or 135 K (26%; +84 K) with graphite, against 66 K. Those figures count as 650 °C the 2 that didn't grow below that, and the 7 that didn't decompose (1 with graphite)."], "members": [{"member": "NiSi(010)", "note": "No temperature can be given in RPBE. With shared crowding, 673 K. Any metal from the precursor by itself grows at this compound face's rates, though it would soon cover the face, so such growth may be false. The precursor's carbon has no sink in the model's main runs, so any that stays shuts the face, and limits the growth by assumption. A lack of deposition by the precursor alone, or a window's upper end, is therefore no sign that it's stable. In the other limit, if its carbon can also become graphite with no barrier, which may be too easy, the precursor alone first goes on depositing at 375 °C in rev-vdW-DF2. Only bare C atoms and chains become graphite, so any other fragments can jam the face, and delay that by over 100 K.", "rev-vdW-DF2": 648.0, "r²SCAN+rVV10": 673.0, "optB88-vdW": 673.0}, {"member": "NiSi(111)", "note": "No temperature can be given in RPBE. With shared crowding, 823 K. The precursor's carbon has no sink in the model's main runs, so any that stays shuts the face, and limits the growth by assumption. A lack of deposition by the precursor alone, or a window's upper end, is therefore no sign that it's stable. In the other limit, if its carbon can also become graphite with no barrier, which may be too easy, the precursor alone first goes on depositing at 525 °C in rev-vdW-DF2. Only bare C atoms and chains become graphite, so any other fragments can jam the face, and delay that by over 100 K.", "rev-vdW-DF2": 798.0, "r²SCAN+rVV10": 773.0, "optB88-vdW": 773.0}, {"member": "NiSi₂(111)", "note": "No temperature can be given in r²SCAN+rVV10 and RPBE. With shared crowding, none. Any metal from the precursor by itself grows at this compound face's rates, though it would soon cover the face, so such growth may be false. The precursor's carbon has no sink in the model's main runs, so any that stays shuts the face, and limits the growth by assumption. A lack of deposition by the precursor alone, or a window's upper end, is therefore no sign that it's stable. In the other limit, if its carbon can also become graphite with no barrier, which may be too easy, the precursor alone first goes on depositing at 625 °C in rev-vdW-DF2. Only bare C atoms and chains become graphite, so any other fragments can jam the face, and delay that by over 100 K.", "rev-vdW-DF2": 898.0, "optB88-vdW": 898.0}, {"member": "δ-Ni₂Si(100)", "note": "No temperature can be given in RPBE. With shared crowding, 748 K. The precursor's carbon has no sink in the model's main runs, so any that stays shuts the face, and limits the growth by assumption. A lack of deposition by the precursor alone, or a window's upper end, is therefore no sign that it's stable. In the other limit, if its carbon can also become graphite with no barrier, which may be too easy, the precursor alone first goes on depositing at 450 °C in rev-vdW-DF2. Only bare C atoms and chains become graphite, so any other fragments can jam the face, and delay that by over 100 K.", "rev-vdW-DF2": 723.0, "r²SCAN+rVV10": 748.0, "optB88-vdW": 723.0}], "agreement": {"margin": 25.0, "all methods": {"on_each_member's_sign": {"agree": 4, "disagree": 0}, "on_each_pair's_order": {"agree": 5, "disagree": 0, "too_close_to_tell": 1}}, "optB88-vdW against rev-vdW-DF2": {"on_each_member's_sign": {"agree": 4, "disagree": 0}, "on_each_pair's_order": {"agree": 6, "disagree": 0}, "mean_difference": 0.0, "mean_absolute_difference_as_percent_of_the_mean_size": 1.6, "mean_absolute_difference_in_changes_between_members_as_percent_of_their_mean_size": 18.2}, "r²SCAN+rVV10 against rev-vdW-DF2": {"on_each_member's_sign": {"agree": 3, "disagree": 0}, "on_each_pair's_order": {"agree": 2, "disagree": 0, "too_close_to_tell": 1}, "mean_difference": 8.33, "mean_absolute_difference_as_percent_of_the_mean_size": 3.5, "mean_absolute_difference_in_changes_between_members_as_percent_of_their_mean_size": 33.3}}}, {"quantity": "the width of the film's window of self-limited growth up to 400 °C, in K (25 for each temperature in it)", "methods_and_checks": ["Our own mean-field simulations of thermal ALD on one face of the film, every 25 °C from 50 to 650 °C, with rate constants from plane-wave DFT: rev-vdW-DF2's structures and vibrations, and each functional's single points. Doses are 10 Pa of the precursor for 2 s and 100 Pa of each co-reactant for 10 s. optB88-vdW is close kin to rev-vdW-DF2, and RPBE has no dispersion, which can give a molecule a false barrier to landing. The model has only the film's own surface and buries free carbon only where a quantity says so, so it can miss the decomposition that ends a real window. It assumes that by-products never return, so that an uphill cycle can run, that a dose of Si or B limits itself, and that just one layer of a compound film can react in a cycle, and mixes freely. It also assumes that H and a co-reactant's own species don't crowd the precursor's, though in DFT's layers they do. Many windows rest on that, so a note gives rev-vdW-DF2's value with shared crowding where it differs. Each cycle has its own list of steps, whose choice can change a carbon-bearing precursor's growth hundreds of times, and decide whether there is any. A full layer can jam, since a step's products need their whole size in it, which can give a false lack of growth. Growth can be very sensitive to those sizes: making one residue 7% smaller cut one cycle's a hundredfold, and giving fragments that differ only in H their own sizes, in place of one, moved some onsets by over 200 K, in several functionals alike. Growth counts as the film's where it's near its composition, the precursor doesn't go on depositing with its residues, and no one foreign solid stays favoured, with over one atom a nm² of its foreign elements on the face, through all the doses (in unlimited growth, the precursor's) of the last cycle, or of most of the last ones where they swing. One usually is after some dose, so a real film may be impure. Growth doesn't count as self-limited where a longer dose of the precursor, or of a co-reactant with Al or Zn, was found to raise the deposit steeply, to several layers. All four functionals put every checked deposition from a halide, a carbonyl or RuO4 too far uphill, by about half of its enthalpy's mean size, so a lack of growth, or etching, may be false even where they agree. This model missed our pass mark against published processes (70% of each outcome right, and temperatures within 50 K, better than guessing their median and 75% in order). So did an earlier version, whose cases guided its changes. It ran at its own doses, on flat faces, and is fitted to no case, but wasn't built blind to any. Growth counted, self-limited or not, at any temperature that the paper tried, unless one foreign solid stayed favoured. The figures are rev-vdW-DF2's. Its new cases are too few for a pass. Of 6 processes that grew the metal, it grew it in 3, but all of those are just old cases with one more dose. In 6 that grew an oxide or a nitride, it grew no metal, but nothing else either. For 7 precursors, its temperatures of decomposition were a mean 219 K from the published ones (42% of the absolute temperature; +162 K with its sign), or 120 K (23%; +40 K) if their carbon can become graphite, against 85 K for guessing their median. Many of the published ones are only upper bounds, and one is disputed. On the old cases, which are no test of the changes, it grew the metal in 19 of the 24 that did (RPBE in 4, and rev-vdW-DF2 in 2 if every adsorbate crowds every other), and wrongly in 3 of the 11 that didn't. It was off by 78 K (16%; +58 K) in 18 lowest reported temperatures of growth, against 47 K for guessing, and by 267 K (50%; +255 K) in 8 of decomposition, or 126 K (24%; +37 K) with graphite, against 86 K. Temperatures outside 50 to 650 °C count as those ends, and without graphite 9 of the 15 precursors didn't decompose below 650 °C. Most of the processes that grew the metal burn the ligands of Ru, Rh or Ir, and none confirms the model's growth from a chloride, or of a silicide or an aluminide. The model also missed our pass mark on published processes for Co, Cu, Ni, Pt, W and four nitrides, with no silicide or aluminide among them. They were listed beforehand, but the model was then changed after runs on closely related cycles, and a few weren't calculated. In rev-vdW-DF2 it grew the metal in 13 of 15 that did (7 if every adsorbate crowds every other, and 4 in RPBE), though two of those were only a Cu precursor's own decomposition. The count stayed at 13 until more of nitrogen's steps were added, which made it 14, but that came after these results had been seen, so the gain is no test. It grew the metal in just 2 of 12 more that had been set aside as poorer tests. It grew a conducting nitride in 2 of 10 that did, and only from 450 °C. Of 28 that gave an oxide, another nitride or nothing, it wrongly grew the conductor in 11 (4 with that crowding), and nothing in 14. With O₂ or O₃ as the only co-reactant, all 12 processes of Co, Cu, Ni and W really gave oxides, but it gave the metal in 7. It was off by a mean 122 K (23% of the absolute temperature; +89 K with its sign) in 11 lowest reported temperatures of growth, most of all on the nitrides, against 79 K for guessing their median. In 11 temperatures of decomposition, many only bounds and none on Cu or Ni, it was off by 264 K (51%; +264 K), or 135 K (26%; +84 K) with graphite, against 66 K. Those figures count as 650 °C the 2 that didn't grow below that, and the 7 that didn't decompose (1 with graphite)."], "members": [{"member": "NiSi(010)", "note": "Any metal from the precursor by itself grows at this compound face's rates, though it would soon cover the face, so such growth may be false. The precursor's carbon has no sink in the model's main runs, so any that stays shuts the face, and limits the growth by assumption. A lack of deposition by the precursor alone, or a window's upper end, is therefore no sign that it's stable. In the other limit, if its carbon can also become graphite with no barrier, which may be too easy, the precursor alone first goes on depositing at 375 °C in rev-vdW-DF2. Only bare C atoms and chains become graphite, so any other fragments can jam the face, and delay that by over 100 K. Growth counts as self-limited at 600 to 650 °C in rev-vdW-DF2; 475 and 600 to 650 °C in optB88-vdW, though it's unlimited at a lower temperature. Only thresholds tell the two apart, so it may still rise in step with the dose. ", "rev-vdW-DF2": 0.0, "r²SCAN+rVV10": 0.0, "optB88-vdW": 0.0, "RPBE": 0.0}, {"member": "NiSi(111)", "note": "The precursor's carbon has no sink in the model's main runs, so any that stays shuts the face, and limits the growth by assumption. A lack of deposition by the precursor alone, or a window's upper end, is therefore no sign that it's stable. In the other limit, if its carbon can also become graphite with no barrier, which may be too easy, the precursor alone first goes on depositing at 525 °C in rev-vdW-DF2. Only bare C atoms and chains become graphite, so any other fragments can jam the face, and delay that by over 100 K.", "rev-vdW-DF2": 0.0, "r²SCAN+rVV10": 0.0, "optB88-vdW": 0.0, "RPBE": 0.0}, {"member": "NiSi₂(111)", "note": "Any metal from the precursor by itself grows at this compound face's rates, though it would soon cover the face, so such growth may be false. The precursor's carbon has no sink in the model's main runs, so any that stays shuts the face, and limits the growth by assumption. A lack of deposition by the precursor alone, or a window's upper end, is therefore no sign that it's stable. In the other limit, if its carbon can also become graphite with no barrier, which may be too easy, the precursor alone first goes on depositing at 625 °C in rev-vdW-DF2. Only bare C atoms and chains become graphite, so any other fragments can jam the face, and delay that by over 100 K. In rev-vdW-DF2 at 400 °C a dose converts or removes nearly all of the main solid in the one layer within reach, so with a deeper reach it might go on.", "rev-vdW-DF2": 0.0, "r²SCAN+rVV10": 100.0, "optB88-vdW": 0.0, "RPBE": 0.0}, {"member": "δ-Ni₂Si(100)", "note": "The precursor's carbon has no sink in the model's main runs, so any that stays shuts the face, and limits the growth by assumption. A lack of deposition by the precursor alone, or a window's upper end, is therefore no sign that it's stable. In the other limit, if its carbon can also become graphite with no barrier, which may be too easy, the precursor alone first goes on depositing at 450 °C in rev-vdW-DF2. Only bare C atoms and chains become graphite, so any other fragments can jam the face, and delay that by over 100 K. Near or below the simulated amounts of Si*, DFT's layers rebuild the face or react, so their saturation is unsure, and a real face may go on reacting.", "rev-vdW-DF2": 0.0, "r²SCAN+rVV10": 0.0, "optB88-vdW": 0.0, "RPBE": 0.0}], "agreement": {"margin": 25.0, "all methods but RPBE": {"on_each_member's_sign": {"agree": 0, "disagree": 0, "too_close_to_tell": 4}, "on_each_pair's_order": {"agree": 0, "disagree": 0, "too_close_to_tell": 6}}, "all methods": {"on_each_member's_sign": {"agree": 0, "disagree": 0, "too_close_to_tell": 4}, "on_each_pair's_order": {"agree": 0, "disagree": 0, "too_close_to_tell": 6}}, "r²SCAN+rVV10 against rev-vdW-DF2": {"on_each_member's_sign": {"agree": 0, "disagree": 0, "too_close_to_tell": 4}, "on_each_pair's_order": {"agree": 0, "disagree": 0, "too_close_to_tell": 6}, "mean_difference": 25.0, "mean_absolute_difference_as_percent_of_the_mean_size": null, "mean_absolute_difference_in_changes_between_members_as_percent_of_their_mean_size": null}, "optB88-vdW against rev-vdW-DF2": {"on_each_member's_sign": {"agree": 0, "disagree": 0, "too_close_to_tell": 4}, "on_each_pair's_order": {"agree": 0, "disagree": 0, "too_close_to_tell": 6}, "mean_difference": 0.0, "mean_absolute_difference_as_percent_of_the_mean_size": null, "mean_absolute_difference_in_changes_between_members_as_percent_of_their_mean_size": null}, "RPBE against rev-vdW-DF2": {"on_each_member's_sign": {"agree": 0, "disagree": 0, "too_close_to_tell": 4}, "on_each_pair's_order": {"agree": 0, "disagree": 0, "too_close_to_tell": 6}, "mean_difference": 0.0, "mean_absolute_difference_as_percent_of_the_mean_size": null, "mean_absolute_difference_in_changes_between_members_as_percent_of_their_mean_size": null}}}]}